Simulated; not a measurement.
{"property": "local vibrational modes of a defect", "host": "θ-Al₂O₃", "formula": "Al2O3", "defect": "N on a site of O paired with a vacancy of Al", "symbol": "N_O–v_Al", "charge": "+3", "space_group_of_the_host": "C2/m", "series": ["Local modes of N on a site of O paired with another defect, in θ-Al₂O₃", "Local modes of N_O–v_Al in θ-Al₂O₃, by charge", "Local modes of N_O–v_Al(+3) across hosts"], "method": "Every value is calculated by DFT, and not measured, in the plane-wave PAW program VASP 6.6.1, and is in the meta-GGA r²SCAN unless it's under another method's name. The cell has 100 sites, on the lattice of r²SCAN in our DFT code, with one mean-value k-point, a cutoff of 500 eV and the PAW files Al, N_GW_new and O_GW_new. Its charge has a uniform background, and its forces no correction for that. Each run began with a rough one in PBEsol, from neutral atoms, whose mismatch in charge can set off a BRMIX warning there. The form and spin that it starts from were the lowest at this charge in HSE06, in a search of many sites, shapes and spins in our DFT code, on an earlier build, in which this charge is stable for some Fermi levels. That leaves out states whose carrier spreads into the host's bands. Such a search misses a lower form in about 4% of cases. r²SCAN relaxed that start, and moved the light atom (N#1) by ±0.02 Å along three axes. The other force constants began as the perfect supercell's in r²SCAN, with guessed springs for new bonds. Those that a local mode needs were then calculated, by further moves along it, until at least 95% of it lay along calculated moves. That analysis is by our own code. To compare methods, the screened hybrid HSE06 and the GGAs PBEsol and RPBE were each set to relax the defect in that cell, and to move it there along the highest of those modes, up to three (only the highest of a degenerate set), allowing for a small change in their shape. All keep that one lattice. Each method's own would change its values. There is no dispersion term, spin–orbit coupling, temperature or zero-point expansion of the lattice.", "lab_check": "For modes of heavier atoms, r²SCAN passed a check against 45 measured lines in semiconductors, with none in an oxide. It found no mode for one. Its harmonic values of the rest were 2.0% off on average and 9% at worst, and its changes between defects in one host were 8% off, with the right sign in 269 of the 270 that were over 3%. HSE06 was about 2% off, and PBEsol and RPBE 3 to 4% too low. Over both H and heavier atoms, 45 isotope shifts were 4.6% off. Most of the measured lines were read in abstracts, reviews and tables, and no mode in a gap of the host's bands was among them.", "known_error": "In 95 defects in oxides, nitrides and other crystals with wide gaps, a cell of about twice this size changed local modes by 0.5% on average and 2.6% at most, but for one that relaxed otherwise. A 2×2×2 k-mesh changed those of about 120 defects by 0.2% on average and 3% at most. Harder PAW files at 950 eV changed 115 defects' modes by 0.5% on average and 7% at most. Moving every atom changed three defects' by at most 0.2%. A mode near a band's edge can count as local in one cell and not in another, and one can be missed if it's weakly localised, above all in a gap, or if it lies mostly on a displaced neighbour. Under 1,000 cm⁻¹ HSE06's values, which come from its forces, are now and then rough. ", "definitions": "A local mode here lies outside the perfect crystal's phonon bands (over 1% above their top, or in a gap and 2.5% clear of them), and has at least 30% of its kinetic energy on the light atoms and their neighbours. The defect's other atoms may have modes of their own, which are given apart, and only where they were calculated and lie over 2% above the bands. The point group is that of the atoms within about 3 Å of the defect, to 0.05 Å. Modes that it makes degenerate are given as one, at their mean, since the cell's shape and its k-points can split them, and can lower the point group too. Wavenumbers are harmonic unless they're called anharmonic, and are for each element's commonest isotope. Whether a mode shows in infrared absorption or Raman scattering isn't calculated. A light atom's force constants and own wavenumbers are with every other atom held, along its three principal axes, and aren't lines of a spectrum. Its quartiles are those of the wavenumbers among which its kinetic energy along that axis is shared once all atoms move. Inside the host's bands these are rough, since they rest mostly on the perfect crystal's force constants, and are no sharp lines. A small v is a vacancy.", "notes": ["The defect's name may not fit its relaxed structure. The values are those of the structure that is given."], "structure_in_r²SCAN": {"shape": "One N lies 0.32 Å from a 4-fold site of Al, with 3 O at 1.33 to 1.36 Å. A 3-fold site of O is empty, 2.02 Å from the N.", "point_group": "Cs", "atoms_Å": {"N#1": "0.000 0.000 0.000", "O#2": "-0.707 1.119 0.097", "O#3": "-0.708 -1.119 0.096", "O#4": "1.002 0.000 -0.916"}, "largest_force_left_eV/Å": 0.006}, "electrons_in_r²SCAN": {"net_spin_μB": 1, "moments_in_the_atoms'_spheres_μB": {"N#1": 0.4, "O#2": 0.14, "O#3": 0.14, "O#4": 0.12}, "least_gap_within_one_spin_at_the_k_point_eV": 2.07, "energies_of_other_net_spins_above_it_unrelaxed_eV": {"3 μB": 5.25}}, "top_of_the_host's_phonon_bands_in_r²SCAN": "955 cm⁻¹, from the force constants of a perfect cell of 190 sites. Those lack the long-range field of the longest longitudinal optical waves, which may lie higher, or in a gap. Without that field a gap among the optical bands can also close, and a mode in it then isn't listed.", "local_modes": [{"r²SCAN_wavenumber_cm⁻¹": 1136, "degeneracy": 1, "lies": "19% above the host's phonon bands", "shares_of_its_kinetic_energy": {"N#1": 0.71, "O#2": 0.12, "O#3": 0.11}, "moves_for_a_longest_of_1": {"N#1": "0.00 -1.00 0.00", "O#2": "-0.13 0.36 -0.01", "O#3": "0.13 0.35 0.01", "O#4": "0.00 0.15 0.00"}, "changes_of_bonds_with_those_moves": {"N#1–O#2": 1.21, "N#1–O#3": -1.21}, "isotopes_in_r²SCAN": [{"change": "¹⁵N in place of ¹⁴N at N#1", "wavenumber_cm⁻¹": 1109, "shift_cm⁻¹": -26.9}], "by_method_cm⁻¹": {"r²SCAN": 1136, "HSE06": 1231, "PBEsol": 1127, "RPBE": 1086, "r²SCAN with harder PAW files at 950 eV": 1140}, "methods'_range_as_%_of_their_mean": 12.7}, {"r²SCAN_wavenumber_cm⁻¹": 1060, "degeneracy": 1, "lies": "11% above the host's phonon bands", "shares_of_its_kinetic_energy": {"N#1": 0.61, "O#3": 0.13, "O#2": 0.13, "O#4": 0.03}, "moves_for_a_longest_of_1": {"N#1": "-0.95 0.00 0.32", "O#2": "0.33 -0.27 -0.06", "O#3": "0.33 0.28 -0.06", "O#4": "0.13 0.00 -0.14"}, "changes_of_bonds_with_those_moves": {"N#1–O#2": -0.94, "N#1–O#3": -0.94, "N#1–O#4": 1.11}, "isotopes_in_r²SCAN": [{"change": "¹⁵N in place of ¹⁴N at N#1", "wavenumber_cm⁻¹": 1038, "shift_cm⁻¹": -21.4}], "by_method_cm⁻¹": {"r²SCAN": 1060, "HSE06": 1163, "PBEsol": 1046, "RPBE": 1015, "r²SCAN with harder PAW files at 950 eV": 1063}, "methods'_range_as_%_of_their_mean": 13.9}], "light_atoms_in_r²SCAN": [{"atom": "N#1", "neighbours_Å": {"O#2": 1.327, "O#3": 1.328, "O#4": 1.358}, "principal_axes": [{"axis": "0.00 1.00 0.00", "force_constant_eV/Å²": 49.5, "own_wavenumber_cm⁻¹": 980, "quartiles_cm⁻¹": [640, 1140, 1140]}, {"axis": "0.92 0.00 -0.38", "force_constant_eV/Å²": 41.6, "own_wavenumber_cm⁻¹": 899, "quartiles_cm⁻¹": [560, 1060, 1060]}, {"axis": "-0.38 0.00 -0.92", "force_constant_eV/Å²": 17.5, "own_wavenumber_cm⁻¹": 583, "quartiles_cm⁻¹": [440, 610, 660]}]}], "bonds_by_method_Å": {"mean from N#1 to O#2, O#3 and O#4": {"r²SCAN": 1.338, "HSE06": 1.32, "PBEsol": 1.339, "RPBE": 1.35, "r²SCAN with harder PAW files at 950 eV": 1.337}}, "host_crystal": {"primitive_cell_Å": ["0.0000 2.9100 0.0000", "-1.3533 0.0000 5.4554", "5.9045 -1.4550 -0.0128"], "supercell_matrices": {"100 sites": [[-2, 1, 1], [-3, -1, -1], [0, -2, 0]]}}, "run_times": ["r²SCAN relaxation, force constants and local modes, in VASP, in the small cell (99 atoms): 8,360 s on 16 vCPUs (AMD EPYC).", "HSE06 relaxation and displacements, in VASP, in the small cell (99 atoms): 4,399 s on 32 vCPUs (AMD EPYC).", "PBEsol relaxation and displacements, in VASP, in the small cell (99 atoms): 1,113 s on 16 vCPUs (AMD EPYC).", "RPBE relaxation and displacements, in VASP, in the small cell (99 atoms): 1,268 s on 16 vCPUs (AMD EPYC).", "r²SCAN relaxation and displacements, in VASP, in the small cell, with harder PAW files at 950 eV (99 atoms): 2,989 s on 16 vCPUs (AMD EPYC).", "r²SCAN single point at another spin, in VASP, in the small cell (99 atoms): 168 s on 16 vCPUs (Intel Xeon)."]}